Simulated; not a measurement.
{"series": "Adsorption of oxidants on GaN(10-10), with one NH₂ on each top Ga and one H on each top N", "what_changes": "the oxidant", "about": "These values are gathered from the members' own records, and the series may have further members that aren't given here. A pair of members is compared in the methods that have both. The methods disagree on it if two put it in opposite orders, each by more than any stated margin, and it's otherwise too close to tell if one is within that margin. Signs are counted likewise. A percentage is null where the mean size is within the margin. Agreement between methods doesn't show that they're right.", "quantities": [{"quantity": "adsorption energy, in eV", "methods_and_checks": ["Plane-wave PAW DFT, with one adsorbate in a periodic slab's cell. A learned potential proposed the poses, r²SCAN+rVV10 relaxed the best, and the other functionals took its lowest structure, which they relaxed again on metals and left as it was elsewhere, so another form may be lower in them. Each value is for the lowest structure found in which the adsorbate stays whole, counted from the clean slab and the free adsorbate, and is negative for binding. A member that reacted in every start, or in effect in its lowest structure, is missing. Reactions weren't searched for and no barrier was calculated, so a member with no remark on a lower product may be only metastable too. Members can also differ in their cell, as each one's coverage shows, and unlike surfaces in their slab's thickness and in how fully they're ended."], "members": [{"member": "H2O", "note": "1.0 per nm²; hydrogen-bonded; its class is unchecked against measurements", "r²SCAN+rVV10": -0.58, "rev-vdW-DF2": -0.51, "RPBE-D3": -0.49, "HSE06-D3": -0.54, "ωB97M-V": -0.49}, {"member": "O2", "note": "1.0 per nm²; no bond to the surface; its class is unchecked against measurements", "r²SCAN+rVV10": -0.15, "rev-vdW-DF2": -0.12, "RPBE-D3": -0.12, "HSE06-D3": -0.1, "ωB97M-V": -0.13}, {"member": "O3", "note": "1.0 per nm²; hydrogen-bonded; the search also met a lower product of a reaction, at -1.66 eV in r²SCAN+rVV10; its class is unchecked against measurements", "r²SCAN+rVV10": -0.72, "rev-vdW-DF2": -0.67, "RPBE-D3": -0.62, "HSE06-D3": -0.29, "ωB97M-V": -0.18}], "agreement": {"margin": 0.05, "all methods": {"on_each_member's_sign": {"agree": 3, "disagree": 0}, "on_each_pair's_order": {"agree": 1, "disagree": 1, "too_close_to_tell": 1}}, "rev-vdW-DF2 against r²SCAN+rVV10": {"on_each_member's_sign": {"agree": 3, "disagree": 0}, "on_each_pair's_order": {"agree": 3, "disagree": 0}, "mean_difference": 0.05, "mean_absolute_difference_as_percent_of_the_mean_size": 10.3, "mean_absolute_difference_in_changes_between_members_as_percent_of_their_mean_size": 7.0}, "RPBE-D3 against r²SCAN+rVV10": {"on_each_member's_sign": {"agree": 3, "disagree": 0}, "on_each_pair's_order": {"agree": 3, "disagree": 0}, "mean_difference": 0.0733, "mean_absolute_difference_as_percent_of_the_mean_size": 15.2, "mean_absolute_difference_in_changes_between_members_as_percent_of_their_mean_size": 12.3}, "HSE06-D3 against r²SCAN+rVV10": {"on_each_member's_sign": {"agree": 3, "disagree": 0}, "on_each_pair's_order": {"agree": 2, "disagree": 1}, "mean_difference": 0.173, "mean_absolute_difference_as_percent_of_the_mean_size": 35.9, "mean_absolute_difference_in_changes_between_members_as_percent_of_their_mean_size": 68.4}, "ωB97M-V against r²SCAN+rVV10": {"on_each_member's_sign": {"agree": 3, "disagree": 0}, "on_each_pair's_order": {"agree": 1, "disagree": 1, "too_close_to_tell": 1}, "mean_difference": 0.217, "mean_absolute_difference_as_percent_of_the_mean_size": 44.8, "mean_absolute_difference_in_changes_between_members_as_percent_of_their_mean_size": 91.2}}}]}